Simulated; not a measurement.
{"formula": "BaTiGe2O7", "space_group": "C2", "property": "phonon spectrum", "method": {"name": "harmonic phonons by finite displacements in r²SCAN", "program": "The DFT code for the forces and phonopy 4.13 for the dynamical matrices, with our own scripts for the force constants, their interpolation and the sums", "known_error": "In our tests of r²SCAN on insulators without moments, the highest optical frequency at Γ, without any longitudinal shift, was typically 1.3% from the measured one (91 crystals) and the entropy at 298 K 1.2% (62), with nine in ten within about 6 and 4%, but one soft polar mode was 30% too low. Those tests had phonopy's usual interpolation, and not this one, which hasn't been tested against measurement. It's least sure for the softest sound waves, which it can make too stiff or too soft, and so for the displacements, above all in layers, chains or molecules."}, "notes": ["The force constants are from frozen waves at 6 distinct wavevectors, on a superlattice that is at least 9 Å across.", "The LO–TO splitting is from Born charges and ε∞ found by perturbation theory with r²SCAN.", "The optical frequencies at Γ are without the shift of the longitudinal modes.", "On a superlattice under 10 Å across the displacements may be off by 5% or more, since it has few of the long waves on which they rest.", "The sums over the modes are given whether or not the crystal survives to each temperature, and leave out anharmonicity and thermal expansion.", "An instability between the calculated wavevectors could be missed, as could a weak one to a uniform strain.", "The Debye temperature is that of a Debye spectrum with the same mean frequency, and can lie far from the usual one, which rests on the sound waves.", "Wavevectors q are in the reciprocal axes of the conventional cell. After ≡ comes the shortest equivalent one.", "The remaining notes are on the crystal's structure and ground state.", "In a wide-gap oxide of Ti, V, Nb, Ta, Mo or W, the gap in r²SCAN is typically 0 to 15% below the measured edge of absorption, by our tests."], "values": {"has_imaginary_modes": false, "highest_frequency_cm-1": 894, "optical_frequencies_at_gamma_cm-1": [35, 118, 125, 158, 174, 176, 201, 218, 241, 253, 254, 277, 311, 325, 349, 351, 364, 386, 386, 407, 457, 490, 510, 669, 669, 676, 752, 776, 835, 860], "highest_longitudinal_frequency_at_gamma_cm-1": 879, "frequencies_at_zone_boundary_cm-1": {"q = (1, 0, 1/2)": [50, 55, 77, 135, 138, 138, 171, 177, 189, 204, 216, 231, 252, 266, 286, 298, 311, 315, 317, 351, 402, 420, 459, 464, 476, 518, 647, 686, 739, 762, 819, 840, 857], "q = (1/2, 1/2, 0)": [55, 70, 97, 103, 122, 133, 161, 177, 186, 206, 218, 233, 250, 278, 284, 318, 333, 348, 364, 368, 384, 394, 413, 460, 490, 553, 668, 670, 727, 770, 827, 849, 869], "q = (1, 0, 0) ≡ (0, 1, 0)": [69, 85, 114, 118, 134, 135, 164, 181, 189, 189, 224, 252, 262, 274, 302, 307, 333, 351, 352, 372, 379, 401, 411, 472, 475, 542, 637, 691, 762, 763, 801, 850, 882], "q = (1/2, 1/2, 1/2)": [70, 86, 100, 116, 140, 154, 155, 166, 203, 208, 237, 241, 247, 267, 281, 300, 307, 325, 356, 365, 393, 410, 435, 460, 496, 506, 664, 674, 710, 754, 831, 846, 872], "q = (0, 0, 1/2)": [81, 99, 123, 135, 137, 145, 162, 167, 189, 202, 217, 236, 265, 284, 289, 306, 320, 338, 342, 359, 390, 408, 436, 464, 492, 493, 660, 672, 732, 745, 835, 842, 894]}, "dispersion_cm-1": {"(ζ, 0, 0)": {"ζ = 0": [0, 0, 0, 42, 118, 127, 163, 174, 180, 201, 224, 241, 253, 263, 311, 319, 339, 351, 364, 376, 387, 391, 407, 457, 510, 550, 669, 674, 711, 776, 830, 860, 865], "ζ = 1/2*": [63, 74, 81, 105, 122, 148, 159, 173, 181, 204, 217, 235, 257, 276, 297, 330, 338, 349, 357, 362, 385, 395, 401, 463, 488, 559, 650, 685, 725, 774, 818, 854, 872], "ζ = 1": [69, 85, 114, 118, 134, 135, 164, 181, 189, 189, 224, 252, 262, 274, 302, 307, 333, 351, 352, 372, 379, 401, 411, 472, 475, 542, 637, 691, 762, 763, 801, 850, 882]}, "(0, ζ, 0)": {"ζ = 0": [0, 0, 0, 35, 121, 125, 158, 174, 176, 203, 218, 241, 254, 277, 307, 325, 330, 349, 351, 386, 386, 391, 407, 490, 494, 518, 669, 676, 752, 774, 812, 835, 861], "ζ = 1/2*": [52, 61, 75, 88, 127, 132, 167, 167, 188, 210, 211, 250, 266, 275, 292, 320, 328, 348, 348, 381, 391, 397, 400, 483, 485, 531, 650, 688, 756, 768, 806, 842, 871], "ζ = 1": [69, 85, 114, 118, 134, 135, 164, 181, 189, 189, 224, 252, 262, 274, 302, 307, 333, 351, 352, 372, 379, 401, 411, 472, 475, 542, 637, 691, 762, 763, 801, 850, 882]}, "(0, 0, ζ)": {"ζ = 0": [0, 0, 0, 46, 118, 129, 171, 174, 176, 201, 241, 241, 253, 272, 299, 311, 347, 351, 354, 364, 387, 400, 422, 457, 491, 510, 669, 669, 717, 776, 834, 860, 875], "ζ = 1/4*": [58, 64, 81, 107, 127, 143, 161, 166, 188, 201, 219, 244, 269, 277, 291, 305, 337, 344, 352, 364, 380, 403, 438, 453, 490, 505, 662, 673, 722, 761, 834, 849, 888], "ζ = 1/2": [81, 99, 123, 135, 137, 145, 162, 167, 189, 202, 217, 236, 265, 284, 289, 306, 320, 338, 342, 359, 390, 408, 436, 464, 492, 493, 660, 672, 732, 745, 835, 842, 894]}}, "density_of_states": {"bin_width_cm-1": 50, "percent_of_modes": [1, 8, 10, 10, 9, 9, 10, 9, 5, 6, 3, 0, 1, 6, 3, 3, 5, 4]}, "mean_frequency_cm-1": 375, "mean_frequency_by_element_cm-1": {"Ba": 122, "Ti": 305, "Ge": 294, "O": 444}, "debye_temperature_of_the_mean_frequency_K": 719, "widest_gap_cm-1": 78, "branch_groups": [{"branches": 26, "range_cm-1": [0, 559], "kinetic_energy_percent": {"O": 57, "Ge": 21, "Ba": 12, "Ti": 11}}, {"branches": 4, "range_cm-1": [637, 776], "kinetic_energy_percent": {"O": 88, "Ge": 12}}, {"branches": 3, "range_cm-1": [801, 894], "kinetic_energy_percent": {"O": 92}}], "zero_point_energy_meV_per_atom": 69.7, "vibrational_free_energy_meV_per_atom": {"50 K": 70, "100 K": 68, "200 K": 59, "298 K": 42, "600 K": -44, "1000 K": -213}, "vibrational_entropy_J_per_K_mol_atoms": {"50 K": 1.4, "100 K": 5.0, "200 K": 12.9, "298 K": 19.6, "600 K": 34.3, "1000 K": 46.4}, "isochoric_heat_capacity_J_per_K_mol_atoms": {"50 K": 3.0, "100 K": 7.9, "200 K": 14.9, "298 K": 18.7, "600 K": 22.9, "1000 K": 24.1}, "isochoric_specific_heat_at_298_K_J_per_g_K": 0.464, "mean_on_site_force_constant_N_per_m": {"Ba": 164, "Ti": 324, "Ge": 540, "O": 239}, "rms_displacement_along_one_axis_at_298_K_Å": {"Ba": 0.084, "Ti": 0.07, "Ge": 0.066, "O": 0.094}, "rms_displacement_along_one_axis_at_0_K_Å": {"Ba": 0.036, "Ti": 0.04, "Ge": 0.035, "O": 0.059}, "rms_displacement_by_axis_at_298_K_Å": {"Ba": {"a": 0.082, "b": 0.08, "c": 0.094}, "Ti": {"a": 0.066, "b": 0.072, "c": 0.071}, "Ge": {"a": 0.065, "b": 0.071, "c": 0.063}, "O": {"a": 0.096, "b": 0.092, "c": 0.094}}}, "structure": {"cell": {"a": 7.192, "b": 8.562, "c": 4.822, "beta": 97.46}, "sites": [["Ba", "2a", 0, 0, 0], ["Ti", "2a", 0, 0.5739, 0], ["Ge", "4c", 0.2195, 0.2576, 0.4371], ["O", "2b", 0, 0.1707, 0.5], ["O", "4c", 0.1369, 0.7589, 0.2498], ["O", "4c", 0.1584, 0.4238, 0.228], ["O", "4c", 0.189, 0.614, 0.7707]], "relaxed_in": "r²SCAN", "starting_structure": "a guess, made by putting other elements into a known structure and scaling its cell"}, "ground_state": {"method": "r²SCAN", "program": "dft", "energy_above_hull_meV_per_atom": 111, "magnetic_order": "none"}, "notes_on_the_results": {"notes": ["For the interpolation, each force constant, apart from the dipoles' part, which is summed by Ewald's method, is shared among its pair's periodic images, with weights that fall as the seventh power of their distance, and the shares are then adjusted to meet Born and Huang's conditions of rotational invariance and zero stress. That leaves the modes at the superlattice's own wavevectors as they were calculated.", "The zone's boundary is listed only where a wave doubles the cell. The softest mode there has 60% of its kinetic energy on Ba, 24% on O and 16% on Ge.", "The dispersion's lines are in the reciprocal axes of the conventional cell, and run from Γ up to the wave that doubles the primitive cell. A point with * is interpolated, which is least sure for the lowest branches, and can make a real mode imaginary, or an imaginary one real. At ζ = 0 the longitudinal modes have their shift for that direction. On a superlattice under 10 Å across, a low mode with * can be off by half or more, as one was in our test of HfVGe."]}, "run_times": {"this_property": ["r²SCAN single point, 37 runs (11 atoms, 128 k-points): 15 to 34 s each on 4 vCPUs, summing to 14 min.", "r²SCAN single point, 118 runs (22 atoms): from 6 s to 53 s (both of those: 64 k-points) on 16 vCPUs, summing to 28 min.", "r²SCAN DFPT permittivity and Born charges with their ground state (11 atoms, 64 k-points, further k-points of its own for the field's response): 10 s on 16 vCPUs (Intel Xeon).", "phonopy, phonon spectrum and thermal properties from given force constants (11 atoms): 9 s on 4 vCPUs (Intel Xeon).", "phonopy, phonon spectrum and thermal properties from given force constants (11 atoms): 22 s on 1 vCPU (Intel Xeon).", "phonopy, phonon density of states from given force constants (11 atoms): 8 s on 1 vCPU (Intel Xeon).", "phonopy, phonon dispersion from given force constants (11 atoms): 1 s on 1 vCPU (Intel Xeon).", "Together these used 8.3 vCPU-hours."]}}